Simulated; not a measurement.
{"material": "YRu2Si2", "structure_type": "ThCr2Si2 type", "space_group": "I4/mmm (139)", "method": "Plane-wave PAW DFT, on a perfect, fully ordered crystal. r²SCAN, PBEsol and RPBE each relaxed it at 0 K within its space group, and searched its primitive cell for a lower electronic or magnetic state. Each keeps its own lattice. The main method is r²SCAN, whose lattice and moments any further method takes, with no such search. Spin–orbit coupling is left out unless it's named. The values are thermal means at 295 K over the interpolated bands' Fermi surface, of both spins. ρλ is the resistivity times the mean free path if every state has the same path, and at equal specularity and reflection a lower one usually means that walls and grain boundaries cost less. Its mean is that of the mean conductivity. The ballistic conductance is per area of the named plane. Sheets are counted in the double-zone scheme where the space group sticks bands together. These values have no lab check of their own.", "conventional_cell_by_method": {"r²SCAN": {"a_A": 4.1651, "c_A": 9.5392}, "PBEsol": {"a_A": 4.1348, "c_A": 9.5108}, "RPBE": {"a_A": 4.2009, "c_A": 9.6577}}, "primitive_cell_in_r²SCAN": {"vectors_A": [[-2.0825, 2.0825, 4.7696], [2.0825, -2.0825, 4.7696], [2.0825, 2.0825, -4.7696]], "fractional_sites": [["Y", 0.0, 0.0, 0.0], ["Si", 0.367, 0.367, 0.0], ["Si", 0.633, 0.633, 0.0], ["Ru", 0.25, 0.75, 0.5], ["Ru", 0.75, 0.25, 0.5]]}, "by_method": {"r²SCAN": {"rho_lambda_1e-16_ohm_m2": {"along a": 16.2, "along c": 9.95, "mean": 13.4}, "ballistic_conductance_1e15_S_m2": {"(001)": 0.668, "(100)": 0.509, "(110)": 0.486, "(101)": 0.541, "(111)": 0.491, "mean over all planes": 0.56}, "area_of_both_spins_per_A2": 22.8, "mean_speed_1e5_m_s": 6.0, "states_per_eV_and_atom": 0.414}, "PBEsol": {"rho_lambda_1e-16_ohm_m2": {"along a": 15.3, "along c": 9.13, "mean": 12.5}, "ballistic_conductance_1e15_S_m2": {"(001)": 0.723, "(100)": 0.545, "(110)": 0.518, "(101)": 0.579, "(111)": 0.525, "mean over all planes": 0.602}, "area_of_both_spins_per_A2": 24.5, "mean_speed_1e5_m_s": 5.71, "states_per_eV_and_atom": 0.48}, "RPBE": {"rho_lambda_1e-16_ohm_m2": {"along a": 16.4, "along c": 9.91, "mean": 13.5}, "ballistic_conductance_1e15_S_m2": {"(001)": 0.668, "(100)": 0.505, "(110)": 0.482, "(101)": 0.537, "(111)": 0.487, "mean over all planes": 0.557}, "area_of_both_spins_per_A2": 22.7, "mean_speed_1e5_m_s": 5.52, "states_per_eV_and_atom": 0.466}, "r²SCAN with spin–orbit coupling": {"rho_lambda_1e-16_ohm_m2": {"along a": 16.2, "along c": 10.0, "mean": 13.4}, "ballistic_conductance_1e15_S_m2": {"(001)": 0.666, "(100)": 0.51, "(110)": 0.486, "(101)": 0.541, "(111)": 0.491, "mean over all planes": 0.559}, "area_of_both_spins_per_A2": 22.8, "mean_speed_1e5_m_s": 5.95, "states_per_eV_and_atom": 0.416}, "LAK": {"rho_lambda_1e-16_ohm_m2": {"along a": 15.7, "along c": 9.88, "mean": 13.1}, "ballistic_conductance_1e15_S_m2": {"(001)": 0.675, "(100)": 0.524, "(110)": 0.497, "(101)": 0.554, "(111)": 0.502, "mean over all planes": 0.571}, "area_of_both_spins_per_A2": 23.3, "mean_speed_1e5_m_s": 6.0, "states_per_eV_and_atom": 0.42}, "TASK": {"rho_lambda_1e-16_ohm_m2": {"along a": 16.1, "along c": 10.2, "mean": 13.5}, "ballistic_conductance_1e15_S_m2": {"(001)": 0.658, "(100)": 0.508, "(110)": 0.486, "(101)": 0.539, "(111)": 0.491, "mean over all planes": 0.556}, "area_of_both_spins_per_A2": 22.7, "mean_speed_1e5_m_s": 6.35, "states_per_eV_and_atom": 0.384}, "HSE06": {"rho_lambda_1e-16_ohm_m2": {"along a": 17.1, "along c": 10.2, "mean": 14.0}, "ballistic_conductance_1e15_S_m2": {"(001)": 0.648, "(100)": 0.484, "(110)": 0.461, "(101)": 0.518, "(111)": 0.468, "mean over all planes": 0.537}, "area_of_both_spins_per_A2": 21.9, "mean_speed_1e5_m_s": 6.9, "states_per_eV_and_atom": 0.342}}, "mean_rho_lambda": {"range_across_methods_as_percent_of_their_mean": 11.0, "over_copper's_in_the_same_functional": {"r²SCAN": 2.04, "PBEsol": 1.91, "RPBE": 1.95, "r²SCAN with spin–orbit coupling": 2.04, "LAK": 1.99, "TASK": 2.05, "HSE06": 2.12}}, "sheets_in_r²SCAN_at_0_K_with_at_least_1_percent_of_the_area": [{"copies": 1, "form": "closed, around holes", "percent_of_the_area": 68.0, "mean_speed_1e5_m_s": 6.17}, {"copies": 1, "form": "open", "percent_of_the_area": 22.0, "mean_speed_1e5_m_s": 5.91}, {"copies": 1, "form": "closed, around holes", "percent_of_the_area": 6.5, "mean_speed_1e5_m_s": 4.47}, {"copies": 1, "form": "closed, around holes", "percent_of_the_area": 3.8, "mean_speed_1e5_m_s": 6.18}], "percent_of_the_projected_states_within_0.1_eV_of_the_Fermi_level_in_r²SCAN": {"Y s": 1, "Y p": 2, "Y d": 25, "Si s": 3, "Si p": 16, "Si d": 1, "Ru s": 2, "Ru p": 3, "Ru d": 47}, "run_times": ["r²SCAN relaxation of the crystal, with a search for lower electronic states, in the DFT code (5 atoms): 260 s on 32 vCPUs (AMD EPYC).", "PBEsol relaxation of the crystal, with a search for lower electronic states, in the DFT code (5 atoms): 158 s on 32 vCPUs (AMD EPYC).", "RPBE relaxation of the crystal, with a search for lower electronic states, in the DFT code (5 atoms): 127 s on 32 vCPUs (AMD EPYC).", "r²SCAN Fermi surface, in the DFT code (5 atoms): 30 s on 16 vCPUs (Intel Xeon).", "PBEsol Fermi surface, in the DFT code (5 atoms): 20 s on 16 vCPUs (AMD EPYC).", "RPBE Fermi surface, in the DFT code (5 atoms): 13 s on 16 vCPUs (AMD EPYC).", "r²SCAN with spin–orbit coupling Fermi surface, in the DFT code (5 atoms): 39 s on 16 vCPUs (AMD EPYC).", "LAK Fermi surface, in the DFT code (5 atoms): 19 s on 16 vCPUs (AMD EPYC).", "TASK Fermi surface, in the DFT code (5 atoms): 20 s on 16 vCPUs (AMD EPYC).", "HSE06 Fermi surface, in the DFT code (5 atoms): 24 s on 16 vCPUs (AMD EPYC)."]}